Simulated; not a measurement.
{"material": "P4₂/nmc HfO₂(101) on I4₁/amd ScVO₄(100)", "family": "junctions of semiconductors and insulators", "design": {"substrate": "ScVO4", "film": "HfO2 P4_2/nmc", "fit": 1}, "method": "One abrupt interface between two stoichiometric slabs in vacuum, at 0 K, with the film strained to the substrate. Indices are on the axes of each space group's standard setting. Each crystal was relaxed beforehand in r²SCAN+rVV10 in VASP. The learned potential PET-MAD ranked its faces and endings, and with D3 chose the arrangement, and but for magnetic metals and some other magnets set the film's thinning and inner displacements and each slab's far face, which DFT holds as they are. r²SCAN+rVV10 in our DFT code (PAW, 480 eV, dipole correction) relaxed up to 6 Å on each side of the interface, and the same atoms of each slab alone, for up to three pairs of endings. The values are those of the pair with the highest work of separation less the cost of its two cuts, which is the potential's less what the bare slabs gain in DFT. Band edges are those of the unstrained bulk crystals in HSE06, plus any spin–orbit shift from r²SCAN in VASP, lined up by the atoms' potentials in each slab's middle, and followed to the interface along any field there.", "check_against_measurements": {"summary": "The valence offsets were compared with published measurements on 103 pairs, whatever face was measured, and the conduction offsets on 40, many of them derived from measured gaps. They were 0.91 and 0.93 eV off (root mean square). Half of the valence offsets were within 0.38 eV, but 19 missed by over 1 eV, and the worst by 3.9 eV. Sorted afterwards, those with a face that is said to be made neutral by a partly filled plane, or with a warning of a field, did no better than predicting no change, and those with a gap of over 6 eV were about 1.2 eV off. The work and the dipole are unchecked. About a fifth of the library was added after this comparison: most of its magnets, ordered alloys and semimetals, every crystal of over 24 atoms, and those with Pr, Nd or a noble gas.", "properties": {"valence offset": {"bar": "missed, with a mean error in a change of 0.92 eV, against a bar of 0.35 and 1.76 for predicting no change", "least_change_taken_as_resolved": "0.95 eV"}, "conduction offset": {"bar": "missed, with a mean error in a change of 0.70 eV, against a bar of 0.35 and 1.42 for predicting no change", "least_change_taken_as_resolved": "0.95 eV"}}}, "warnings": ["Nothing tests how far the two crystals would react in time, or whether this interface could be grown. Other faces, endings or oxygen contents can give very different values."], "substrate": {"formula": "ScVO4", "space_group": "I4_1/amd", "lattice_lengths_A": [6.775, 6.775, 6.118], "face": "(100)", "cells_in_the_ending": 1, "outer_planes_before_relaxing": "O₂, Sc₂V₂O₄ at 1.3 Å, O₂ at 2.6 Å", "on_the_relaxed_bare_face": "each element's outermost atom lies at a depth of 0.0 Å for O, 1.2 Å for V and 1.3 Å for Sc", "hse06_gap_eV": 4.14, "r2scan_rvv10_gap_without_spin_orbit_coupling_eV": 2.99, "spin_orbit_coupling_included": false, "bare_ionisation_energy_eV": 8.79, "bare_electron_affinity_eV": 4.65}, "film": {"formula": "HfO2", "space_group": "P4_2/nmc", "lattice_lengths_A": [3.564, 3.564, 5.152], "face": "(101)", "cells_in_the_ending": 1, "outer_planes_before_relaxing": "O₂, Hf₂ at 0.9 Å, O₂ at 1.6 Å, O₂ at 3.1 Å", "on_the_relaxed_bare_face": "each element's outermost atom lies at a depth of 0.0 Å for O and 0.6 Å for Hf", "note": "The lattice lengths are the unstrained crystal's, and the bare levels the strained film's.", "hse06_gap_eV": 6.3, "r2scan_rvv10_gap_without_spin_orbit_coupling_eV": 5.16, "spin_orbit_coupling_included": true, "bare_ionisation_energy_eV": 8.35, "bare_electron_affinity_eV": 2.04}, "fit": "2 cells of HfO₂(101) on 1 of ScVO₄(100), with [10-1] along [001], in 41.4 Å² and 156 atoms; the film is strained by −2.4% and −5.0% in the plane and +7.5% along its normal", "values": {"valence_offset_eV": 0.63, "conduction_offset_eV": 2.79, "work_of_separation_J_per_m2": 1.24, "shortest_distance_across_A": 2.05, "interface_dipole_eV": 0.19, "alignment": "staggered (type II), with the lower conduction edge in ScVO₄ and the higher valence edge in HfO₂"}, "standard_errors": {}, "definitions": {"valence_offset_eV": "The film's valence edge less the substrate's.", "conduction_offset_eV": "The film's conduction edge less the substrate's.", "work_of_separation_J_per_m2": "The energy to part the interface into two relaxed slabs, with the film still strained.", "shortest_distance_across_A": "The shortest distance between an atom of the substrate and one of the film.", "interface_dipole_eV": "How far joining raises the film's levels against the substrate's, from where a common vacuum level puts them."}, "search": ["the learned potential PET-MAD, with D3's dispersion, relaxed 32 placings, and has a work of separation of 1.20 J/m² for this one", "ScVO₄ ends, before relaxing and in one cell of its face, in O₂, Sc₂V₂O₄ at 1.3 Å, O₂ at 2.6 Å", "HfO₂ ends, before relaxing and in one cell of its face, in O₂, Hf₂ at 0.9 Å, O₂ at 1.6 Å, O₂ at 3.1 Å"], "other_endings": [], "bonding": "shortest distance across 2.05 Å (O–Sc, the film's atom first); contacts within 1.17 times their covalent radii and 0.7 Å of both atoms' shortest: O–Sc 4.8 per nm² at 2.05–2.16 Å, Hf–O 9.7 per nm² at 2.38–2.67 Å, Hf–V 2.4 per nm² at 3.68 Å", "structure": {"cell_A": [[6.118, 0.0, 0.0], [0.0, 6.775, 0.0], [0.0, 0.0, 56.0]], "symbols": "O O Sc Sc V V O O O O O O O O Sc Sc V V O O O O O O O O Sc Sc V V O O O O O O O O Sc Sc V V O O O O O O O O Sc Sc V V O O O O O O O O Sc Sc V V O O O O O O O O Hf Hf O O O O Hf Hf O O O O Hf Hf O O O O Hf Hf O O O O Hf Hf O O O O Hf Hf O O O O Hf Hf O O O O Hf Hf O O O O Hf Hf O O O O Hf Hf O O O O Hf Hf O O O O Hf Hf O O O O Hf Hf O O O O Hf Hf O O", "substrate_atoms": 72, "positions_from_the_learned_potential_A": [[4.9, 3.38, 7.23], [5.81, 6.77, 7.23], [1.47, 6.77, 8.55], [3.13, 3.38, 8.55], [6.1, 3.39, 8.38], [4.61, 6.77, 8.38], [1.12, 2.09, 8.33], [3.47, 1.29, 8.33], [1.12, 4.68, 8.33], [3.47, 5.48, 8.33], [5.66, 6.77, 9.76], [5.05, 3.39, 9.76], [1.95, 6.77, 10.55], [2.64, 3.39, 10.55], [4.61, 3.39, 11.83], [6.1, 6.77, 11.83], [3.06, 6.77, 11.85], [1.53, 3.39, 11.85], [4.15, 5.47, 11.86], [0.44, 4.69, 11.85], [4.15, 1.31, 11.85], [0.44, 2.08, 11.85], [2.62, 3.39, 13.15], [1.97, 0.0, 13.15], [5.02, 3.39, 13.92], [5.68, 0.0, 13.92], [1.53, 0.0, 15.23], [3.06, 3.39, 15.23], [0.0, 3.39, 15.23], [4.59, 0.0, 15.23], [1.09, 2.08, 15.23], [3.5, 1.31, 15.23], [1.09, 4.7, 15.23], [3.5, 5.47, 15.23], [5.68, 0.0, 16.54], [5.02, 3.39, 16.54], [1.97, 0.0, 17.31], [2.62, 3.39, 17.31], [4.59, 3.39, 18.62], [0.0, 0.0, 18.62], [3.06, 0.0, 18.62], [1.53, 3.39, 18.62], [4.15, 5.47, 18.62], [0.44, 4.7, 18.62], [4.15, 1.31, 18.62], [0.44, 2.08, 18.62], [2.62, 3.39, 19.92], [1.97, 0.0, 19.92], [5.02, 3.39, 20.69], [5.68, 0.0, 20.69], [1.54, 6.77, 21.97], [3.08, 3.4, 21.92], [0.01, 3.39, 22.01], [4.61, 6.77, 22.01], [1.08, 2.07, 21.99], [3.54, 1.32, 22.03], [1.09, 4.7, 21.92], [3.52, 5.48, 21.97], [5.72, 6.71, 23.31], [5.12, 3.45, 23.38], [2.04, 6.71, 24.05], [2.5, 3.49, 23.93], [4.73, 3.33, 25.53], [6.05, 6.77, 25.39], [3.03, 6.75, 25.39], [1.63, 3.37, 25.34], [4.14, 5.43, 25.42], [0.63, 4.74, 25.83], [4.17, 1.24, 25.31], [0.48, 2.08, 25.38], [2.81, 3.18, 26.51], [1.79, 0.14, 26.63], [5.79, 1.56, 48.77], [2.4, 6.64, 48.57], [4.64, 6.65, 47.93], [1.56, 1.56, 47.74], [3.75, 1.56, 47.21], [0.28, 6.64, 46.87], [1.73, 1.56, 45.63], [4.32, 6.64, 45.26], [0.42, 6.64, 44.81], [3.52, 1.56, 44.5], [5.73, 1.56, 44.05], [2.2, 6.64, 43.69], [3.65, 1.56, 42.41], [0.14, 6.65, 42.08], [2.34, 6.64, 41.62], [5.47, 1.56, 41.32], [1.55, 1.56, 40.86], [4.15, 6.65, 40.52], [5.63, 1.56, 39.26], [2.12, 6.65, 38.93], [4.32, 6.64, 38.47], [1.33, 1.56, 38.17], [3.53, 1.56, 37.71], [0.02, 6.65, 37.37], [1.5, 1.56, 36.11], [4.1, 6.65, 35.78], [0.18, 6.64, 35.32], [3.31, 1.56, 35.02], [5.51, 1.56, 34.56], [2.0, 6.65, 34.22], [3.47, 1.57, 32.93], [5.98, 6.65, 32.49], [2.08, 6.64, 32.15], [5.23, 1.57, 31.69], [1.33, 1.59, 31.39], [3.83, 6.63, 30.96], [5.37, 1.57, 29.64], [1.44, 6.59, 29.33], [4.01, 6.65, 28.94], [0.92, 1.46, 28.35], [3.08, 1.5, 28.37], [5.59, 6.73, 27.52], [5.79, 4.95, 48.77], [2.4, 3.25, 48.57], [4.64, 3.26, 47.93], [1.56, 4.95, 47.74], [3.75, 4.95, 47.21], [0.28, 3.25, 46.87], [1.73, 4.95, 45.63], [4.32, 3.25, 45.26], [0.42, 3.26, 44.81], [3.52, 4.95, 44.5], [5.73, 4.95, 44.05], [2.2, 3.25, 43.69], [3.65, 4.95, 42.41], [0.14, 3.26, 42.08], [2.34, 3.25, 41.62], [5.47, 4.95, 41.32], [1.55, 4.95, 40.86], [4.15, 3.26, 40.52], [5.63, 4.95, 39.26], [2.12, 3.26, 38.93], [4.32, 3.25, 38.47], [1.33, 4.95, 38.17], [3.53, 4.95, 37.71], [0.02, 3.26, 37.37], [1.5, 4.95, 36.11], [4.1, 3.26, 35.78], [0.18, 3.25, 35.32], [3.31, 4.95, 35.02], [5.51, 4.95, 34.56], [2.0, 3.26, 34.22], [3.48, 4.95, 32.94], [5.95, 3.25, 32.52], [2.11, 3.26, 32.18], [5.23, 4.94, 31.67], [1.31, 4.93, 31.42], [3.8, 3.28, 30.91], [5.34, 4.95, 29.58], [1.53, 3.3, 29.01], [3.83, 3.31, 28.83], [0.87, 5.02, 28.2], [3.07, 5.07, 28.16], [5.4, 3.26, 27.49]], "relaxed_positions_A": [[4.9, 3.38, 7.23], [5.81, 6.77, 7.23], [1.47, 6.77, 8.55], [3.13, 3.38, 8.55], [6.1, 3.39, 8.38], [4.61, 6.77, 8.38], [1.12, 2.09, 8.33], [3.47, 1.29, 8.33], [1.12, 4.68, 8.33], [3.47, 5.48, 8.33], [5.66, 6.77, 9.76], [5.05, 3.39, 9.76], [1.95, 6.77, 10.55], [2.64, 3.39, 10.55], [4.61, 3.39, 11.83], [6.1, 6.77, 11.83], [3.06, 6.77, 11.85], [1.53, 3.39, 11.85], [4.15, 5.47, 11.86], [0.44, 4.69, 11.85], [4.15, 1.31, 11.85], [0.44, 2.08, 11.85], [2.62, 3.39, 13.15], [1.97, 0.0, 13.15], [5.02, 3.39, 13.92], [5.68, 0.0, 13.92], [1.53, 0.0, 15.23], [3.06, 3.39, 15.23], [0.0, 3.39, 15.23], [4.59, 0.0, 15.23], [1.09, 2.08, 15.23], [3.5, 1.31, 15.23], [1.09, 4.7, 15.23], [3.5, 5.47, 15.23], [5.68, 0.0, 16.54], [5.02, 3.39, 16.54], [1.97, 0.0, 17.31], [2.62, 3.39, 17.31], [4.59, 3.39, 18.62], [0.0, 0.0, 18.62], [3.06, 0.0, 18.62], [1.53, 3.39, 18.62], [4.15, 5.47, 18.62], [0.44, 4.7, 18.62], [4.15, 1.31, 18.62], [0.44, 2.08, 18.62], [2.62, 3.39, 19.92], [1.97, 0.0, 19.92], [5.02, 3.39, 20.69], [5.68, 0.0, 20.69], [1.54, 6.77, 21.99], [3.09, 3.4, 21.94], [0.02, 3.39, 22.01], [4.61, 6.77, 22.01], [1.09, 2.06, 21.98], [3.54, 1.32, 22.03], [1.1, 4.7, 21.91], [3.52, 5.48, 21.96], [5.73, 6.71, 23.31], [5.12, 3.44, 23.37], [2.05, 6.7, 24.04], [2.5, 3.5, 23.92], [4.74, 3.33, 25.55], [6.06, 6.78, 25.41], [3.05, 6.75, 25.4], [1.63, 3.37, 25.33], [4.15, 5.43, 25.44], [0.63, 4.74, 25.81], [4.18, 1.25, 25.32], [0.48, 2.08, 25.36], [2.8, 3.17, 26.5], [1.81, 0.15, 26.62], [5.77, 1.55, 48.77], [2.38, 6.64, 48.57], [4.62, 6.64, 47.94], [1.54, 1.56, 47.74], [3.73, 1.56, 47.21], [0.26, 6.64, 46.87], [1.71, 1.56, 45.63], [4.3, 6.64, 45.27], [0.4, 6.64, 44.81], [3.5, 1.56, 44.5], [5.71, 1.56, 44.05], [2.18, 6.64, 43.69], [3.64, 1.55, 42.42], [0.12, 6.64, 42.09], [2.32, 6.64, 41.62], [5.45, 1.56, 41.32], [1.53, 1.56, 40.87], [4.14, 6.64, 40.53], [5.62, 1.55, 39.27], [2.1, 6.64, 38.93], [4.3, 6.64, 38.47], [1.31, 1.56, 38.17], [3.51, 1.56, 37.72], [0.0, 6.64, 37.38], [1.48, 1.55, 36.12], [4.08, 6.64, 35.78], [0.17, 6.64, 35.32], [3.29, 1.56, 35.02], [5.49, 1.56, 34.57], [1.98, 6.64, 34.23], [3.46, 1.56, 32.93], [5.98, 6.64, 32.5], [2.07, 6.64, 32.16], [5.22, 1.56, 31.71], [1.32, 1.58, 31.38], [3.83, 6.62, 30.96], [5.37, 1.56, 29.65], [1.46, 6.57, 29.34], [4.01, 6.64, 28.95], [0.92, 1.45, 28.4], [3.08, 1.5, 28.38], [5.61, 6.73, 27.52], [5.77, 4.94, 48.77], [2.38, 3.25, 48.57], [4.62, 3.25, 47.94], [1.54, 4.94, 47.74], [3.73, 4.95, 47.21], [0.26, 3.25, 46.87], [1.71, 4.94, 45.63], [4.3, 3.25, 45.27], [0.4, 3.25, 44.81], [3.5, 4.94, 44.5], [5.71, 4.94, 44.05], [2.18, 3.25, 43.69], [3.64, 4.94, 42.42], [0.12, 3.25, 42.09], [2.32, 3.25, 41.62], [5.45, 4.95, 41.32], [1.53, 4.94, 40.87], [4.14, 3.25, 40.53], [5.62, 4.94, 39.27], [2.1, 3.25, 38.93], [4.3, 3.25, 38.47], [1.31, 4.95, 38.17], [3.51, 4.94, 37.72], [0.0, 3.25, 37.38], [1.48, 4.94, 36.12], [4.08, 3.25, 35.78], [0.17, 3.25, 35.32], [3.29, 4.95, 35.02], [5.49, 4.94, 34.57], [1.98, 3.25, 34.23], [3.46, 4.95, 32.93], [5.95, 3.25, 32.53], [2.1, 3.25, 32.18], [5.22, 4.93, 31.69], [1.29, 4.92, 31.43], [3.8, 3.28, 30.91], [5.35, 4.94, 29.58], [1.54, 3.3, 29.03], [3.83, 3.3, 28.84], [0.87, 5.01, 28.22], [3.08, 5.06, 28.16], [5.41, 3.25, 27.49]], "largest_force_eV_per_A": 0.051}, "run_times": ["structure search with the learned potential PET-MAD and D3 (156 atoms): 281 s on 16 vCPUs (Intel Xeon).", "r²SCAN+rVV10 potentials and edges of a bulk crystal in our DFT code, 2 runs (6 to 12 atoms): 4 to 7 s each on 16 vCPUs (AMD EPYC).", "HSE06 band edges of a bulk crystal in our DFT code, 2 runs (6 to 12 atoms): 7 to 10 s each on 16 vCPUs (AMD EPYC).", "r²SCAN+rVV10 relaxation of a slab in our DFT code, 3 runs (72 to 156 atoms): 146 to 1,173 s each on 16 vCPUs (AMD EPYC, Intel Xeon).", "r²SCAN+rVV10 single point of a slab in our DFT code, 3 runs (72 to 156 atoms): 39 to 426 s each on 16 vCPUs (AMD EPYC, Intel Xeon)."]}